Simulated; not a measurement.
{"subject": "Diffusion of Sn in place of Al, with one Al vacancy, along the Σ3 (111)[1-10] symmetric tilt boundary of IrAl (CsCl type)", "series": ["Vacancies, alone or with a guest, diffusing along the Σ3 (111)[1-10] symmetric tilt boundary of IrAl (CsCl type), in which the moving element changes", "Diffusion of Sn in place of Al, with one Al vacancy, along grain boundaries of IrAl (CsCl type), in which the boundary changes"], "method": "Plane-wave PAW r²SCAN, at a cutoff of 570 eV, with no spin–orbit coupling, zero-point energy, tunnelling or entropy. The periodic cell has 128 sites and one defect, 8.5 Å from its images. Its size is fixed, as are the atoms at its second boundary, 14.5 Å away. The perfect crystal's cell has 128 sites, and meshes that are about as dense. A learned potential proposed the defect's forms and the hops between them, some of several atoms at once, within about 4.5 Å of the boundary. An optimiser of ours then relaxed on r²SCAN's forces the forms that might be lowest, and the forms and saddles of the lowest routes, aiming at 0.03 eV/Å, on 6 k-points and with a Gaussian smearing of 0.25 eV. Those runs had no spin. It passed by those of the host's hops that the potential, corrected by the case's DFT results, put about 0.3 eV or more under their route's top. Hops in which atoms pass from site to site in a ring round the cell, or that take an antisite about half its width from the rest of the defect, were left out. Each relaxed hop was traced from end to end, in steps that move no atom by more than about 1 Å, so a short one may have no points but its ends and its top. No frequencies were calculated. Each energy is a single point on 32 k-points, with a search for lower electronic states, extrapolated from a smearing of 0.15 eV. There the program solves a few k-points and interpolates to the rest, and the search's trials take a coarser mesh. The other methods are such single points on r²SCAN's deciding structures, on 32 k-points, scaled to their own volume of IrAl: PBEsol (330 eV, lengths × 0.9984) and RPBE (330 eV, lengths × 1.0128). Lengths, charges and moments are r²SCAN's. A route is a chain of hops that carries Sn on without end, at least partly along the named direction, and its migration barrier is its highest point over that defect's lowest form. A guest and its vacancy or extra atom travel together, within about half the cell's width, so routes on which they part are left out. Of the host's atoms only Al was sent from site to site, so forms and routes with antisites weren't sought, though any that turned up count. They could raise or lower the barrier. Each migration barrier counts from the lowest state in its own cell, so where the boundary binds the mover it can have a higher one than the crystal and still carry more.", "known_errors": "In random cases without a gap, a second search, twice as hard and on another potential, changed the easiest direction's value by 0.03 eV on average (2% of the mean value), and by over 0.1 eV in 4 of 32, and the other direction's by 0.02 eV on average (1% of the mean value), and by over 0.1 eV in 3 of 32. In tests, mostly of metals' grain boundaries, a new search in a cell of about twice the area changed the easiest direction's value by 0.15 eV on average (8% of the mean value), and by over 0.1 eV in 7 of 12, and the other direction's by 0.13 eV on average (6% of the mean value), and by over 0.1 eV in 3 of 11. One ordered boundary or interface at 0 K isn't a real one, which is more disordered and has many routes. Perfect IrAl is barely stable against vacancies, and in r²SCAN slightly unstable. ", "lab_check": "Too few measurements could be compared to pass or fail our migration barriers in conducting compounds. The mean error of r²SCAN was 1.56 eV for 3 loosely measured activation energies of guests in films of TiN (205% of their size, with all of ours too high). Such measurements disagree widely, and a film may have open gaps between its grains.", "clean_boundary": {"method": "r²SCAN", "crystal": "CsCl type", "sigma": 3, "disorientation_deg": 60.0, "energy_J_m2": 1.556, "excess_volume_A": 0.63, "work_of_separation_J_m2": 3.53, "roomiest_hole_radius_A": 2.11, "roomiest_hole_radius_in_the_bulk_A": 1.67, "repeat_in_coincidence_cells": 1, "found_by": "A search of 949 trials on interatomic potentials, ranked by the learned PET-MAD, varied the grains' slide, the boundary's number of atoms and its repeat, at the crystal's composition. r²SCAN relaxed the lowest candidates, and this is the lowest of those that ended soundly, or the simplest that ties with it."}, "in_the_perfect_crystal": [{"defect": "Sn in place of Al, with one Al vacancy", "searched": {"PET-MAD": {"starts": 20, "forms": 4, "paths": 4}, "r²SCAN": {"forms": 2, "paths": 2}}, "forms": [{"form": "A", "Sn": {"neighbours_A": {"Ir": [2.61, 2.61, 2.61, 2.61, 2.69, 2.69, 2.69, 2.69], "Al": [3.02, 3.02, 3.02, 3.02, 3.13]}, "next_atom_beyond_those_A": 4.13, "Voronoi_volume_A3": 14.7, "from_the_nearest_Al_site_A": 0.1, "Bader_charge_e": 1.06}, "emptiest_Al_site_before_it_was_emptied": {"neighbours_A": {"Ir": [2.59, 2.59, 2.59, 2.59, 2.59, 2.59, 2.59, 2.59], "Al": [2.99, 2.99, 2.99, 2.99, 2.99, 2.99]}, "next_atom_beyond_those_A": 4.23, "Voronoi_volume_A3": 13.4}, "nearest_atom_to_that_site_now_A": 2.6, "Sn_to_that_A": 2.89, "over_the_lowest_form_eV": {"r²SCAN": 0.0}}, {"form": "B", "Sn": {"neighbours_A": {"Ir": [2.63, 2.63, 2.65, 2.65, 2.65, 2.65, 2.66, 2.66], "Al": [3.02, 3.02, 3.02, 3.02, 3.05, 3.05]}, "next_atom_beyond_those_A": 4.23, "Voronoi_volume_A3": 14.2, "from_the_nearest_Al_site_A": 0.02, "Bader_charge_e": 1.09}, "emptiest_Al_site_before_it_was_emptied": {"neighbours_A": {"Ir": [2.59, 2.59, 2.59, 2.59, 2.59, 2.59, 2.59, 2.59], "Al": [2.99, 2.99, 2.99, 2.99, 2.99, 2.99]}, "next_atom_beyond_those_A": 4.23, "Voronoi_volume_A3": 13.4}, "nearest_atom_to_that_site_now_A": 2.58, "Sn_to_that_A": 4.22, "over_the_lowest_form_eV": {"r²SCAN": 0.32}}], "main_hops": [{"hop": 1, "between_forms": ["A", "A"], "atoms_that_move_A": [["Sn", 2.79]], "Sn_at_the_top": {"neighbours_A": {"Ir": [2.43, 2.43, 2.43, 2.43]}, "next_atom_beyond_those_A": 3.32, "Voronoi_volume_A3": 18.6, "Bader_charge_e": 1.09}, "top_over_its_two_ends_eV": {"r²SCAN": [2.52, 2.52]}, "top_over_the_lowest_form_eV": {"r²SCAN": 2.52}}, {"hop": 2, "between_forms": ["A", "B"], "atoms_that_move_A": [["Al", 2.87]], "Al_at_the_top": {"neighbours_A": {"Ir": [2.32, 2.32, 2.32, 2.32]}, "next_atom_beyond_those_A": 3.19, "Voronoi_volume_A3": 17.4, "Bader_charge_e": 2.19}, "top_over_its_two_ends_eV": {"r²SCAN": [2.21]}}], "lowest_route_in_any_direction": {"hops_in_a_repeat": 5, "repeat_A": 2.99, "highest_hop": 2}}], "at_the_boundary": [{"defect": "Sn in place of Al, with one Al vacancy", "searched": {"PET-MAD": {"starts": 47, "forms": 30, "paths": 60}, "r²SCAN": {"forms": 5, "paths": 2}}, "forms": [{"form": "A", "Sn": {"height_A": 0.05, "neighbours_A": {"Ir": [2.77, 2.78, 2.79, 2.8, 2.8, 2.81, 2.96, 3.05], "Al": [3.18, 3.19, 3.19, 3.19, 3.19, 3.2]}, "next_atom_beyond_those_A": 4.23, "Voronoi_volume_A3": 18.2, "from_the_nearest_Al_site_A": 0.05, "Bader_charge_e": 0.89}, "emptiest_Al_site_before_it_was_emptied": {"height_A": 3.79, "neighbours_A": {"Ir": [2.5, 2.58, 2.58, 2.58, 2.59, 2.6, 2.6, 2.6], "Al": [2.98, 2.98, 2.98, 3.05, 3.05, 3.05]}, "next_atom_beyond_those_A": 4.22, "Voronoi_volume_A3": 13.3}, "nearest_atom_to_that_site_now_A": 2.39, "Sn_to_that_A": 4.46, "over_the_lowest_form_eV": {"r²SCAN": 0.0}}, {"form": "B", "Sn": {"height_A": 0.08, "neighbours_A": {"Ir": [2.77, 2.77, 2.79, 2.79, 2.79, 2.85, 2.92, 3.08], "Al": [3.17, 3.17, 3.18, 3.22, 3.22]}, "next_atom_beyond_those_A": 4.18, "Voronoi_volume_A3": 18.9, "from_the_nearest_Al_site_A": 0.09, "Bader_charge_e": 0.88}, "emptiest_Al_site_before_it_was_emptied": {"height_A": 1.96, "neighbours_A": {"Ir": [2.53, 2.53, 2.53, 2.65, 2.65, 2.65, 2.7], "Al": [3.05, 3.05, 3.05, 3.13, 3.13, 3.13]}, "next_atom_beyond_those_A": 3.92, "Voronoi_volume_A3": 15.2}, "nearest_atom_to_that_site_now_A": 2.58, "Sn_to_that_A": 3.05, "over_the_lowest_form_eV": {"r²SCAN": 0.1}}, {"form": "C", "Sn": {"height_A": 1.57, "neighbours_A": {"Ir": [2.57, 2.57, 2.61, 2.75, 2.88, 2.89, 3.1], "Al": [3.07, 3.07]}, "next_atom_beyond_those_A": 3.26, "Voronoi_volume_A3": 18.4, "from_the_nearest_Al_site_A": 0.42, "Bader_charge_e": 0.92}, "emptiest_Al_site_before_it_was_emptied": {"height_A": 0.0, "neighbours_A": {"Ir": [2.76, 2.76, 2.76, 2.76, 2.76, 2.76, 2.97, 2.97], "Al": [3.13, 3.13, 3.13, 3.13, 3.13, 3.13]}, "next_atom_beyond_those_A": 4.23, "Voronoi_volume_A3": 17.4}, "nearest_atom_to_that_site_now_A": 2.76, "Sn_to_that_A": 2.78, "over_the_lowest_form_eV": {"r²SCAN": 0.74}}, {"form": "D", "Sn": {"height_A": 1.71, "neighbours_A": {"Ir": [2.58, 2.59, 2.59, 2.77, 2.78, 2.78, 2.95], "Al": [3.17, 3.18, 3.19, 3.22, 3.22, 3.22]}, "next_atom_beyond_those_A": 3.74, "Voronoi_volume_A3": 17.0, "from_the_nearest_Al_site_A": 0.25, "Bader_charge_e": 0.93}, "emptiest_Al_site_before_it_was_emptied": {"height_A": 1.96, "neighbours_A": {"Ir": [2.53, 2.53, 2.53, 2.65, 2.65, 2.65, 2.7], "Al": [3.05, 3.05, 3.05, 3.13, 3.13, 3.13]}, "next_atom_beyond_those_A": 3.92, "Voronoi_volume_A3": 15.2}, "nearest_atom_to_that_site_now_A": 2.57, "Sn_to_that_A": 5.6, "over_the_lowest_form_eV": {"r²SCAN": 1.06}}, {"form": "E", "Sn": {"height_A": 1.79, "neighbours_A": {"Ir": [2.56, 2.56, 2.56, 2.76, 2.76, 2.76, 2.88], "Al": [3.17, 3.17, 3.17, 3.2, 3.2, 3.2]}, "next_atom_beyond_those_A": 3.78, "Voronoi_volume_A3": 16.6, "from_the_nearest_Al_site_A": 0.17, "Bader_charge_e": 1.07}, "emptiest_Al_site_before_it_was_emptied": {"height_A": 0.0, "neighbours_A": {"Ir": [2.76, 2.76, 2.76, 2.76, 2.76, 2.76, 2.97, 2.97], "Al": [3.13, 3.13, 3.13, 3.13, 3.13, 3.13]}, "next_atom_beyond_those_A": 4.23, "Voronoi_volume_A3": 17.4}, "nearest_atom_to_that_site_now_A": 2.69, "Sn_to_that_A": 5.2, "over_the_lowest_form_eV": {"r²SCAN": 1.33}}], "main_hops": [{"hop": 1, "between_forms": ["B", "C"], "atoms_that_move_A": [["Sn", 2.7]], "Sn_at_the_top": {"height_A": 0.51, "neighbours_A": {"Ir": [2.54, 2.78, 2.78, 2.89], "Al": [2.84, 3.16, 3.16]}, "next_atom_beyond_those_A": 3.43, "Voronoi_volume_A3": 21.0, "Bader_charge_e": 0.79}, "top_over_its_two_ends_eV": {"r²SCAN": [0.86, 0.22]}, "top_over_the_lowest_form_eV": {"r²SCAN": 0.97}}, {"hop": 2, "between_forms": ["E", "D"], "atoms_that_move_A": [["Al", 3.0]], "Al_at_the_top": {"height_A": 0.7, "neighbours_A": {"Ir": [2.44, 2.44, 2.84, 2.84, 2.9, 3.01], "Al": [2.85, 2.9, 2.9]}, "next_atom_beyond_those_A": 3.62, "Voronoi_volume_A3": 19.1, "Bader_charge_e": 1.97}, "top_over_its_two_ends_eV": {"r²SCAN": [0.53, 0.79]}, "top_over_the_lowest_form_eV": {"r²SCAN": 1.86}}], "lowest_route_along_[1-10]": {"hops_in_a_repeat": 10, "repeat_A": {"[1-10]": 2.12, "[11-2]": 3.67}, "highest_hop": 2, "migration_barrier_eV": {"r²SCAN": 1.86, "PBEsol": 1.82, "RPBE": 1.64}}, "lowest_route_along_[11-2]": {"hops_in_a_repeat": 10, "repeat_A": {"[1-10]": 2.12, "[11-2]": 3.67}, "highest_hop": 2, "migration_barrier_eV": {"r²SCAN": 1.86, "PBEsol": 1.82, "RPBE": 1.64}}}], "result": {"along [1-10]": {"migration_barrier_eV": {"r²SCAN": 1.86, "PBEsol": 1.82, "RPBE": 1.64}}, "along [11-2]": {"migration_barrier_eV": {"r²SCAN": 1.86, "PBEsol": 1.82, "RPBE": 1.64}}, "with_the_segregation_energy_counted": {"about": "That difference plus the segregation energy is the change in the activation energy of the flux that this defect carries, while it's dilute and in equilibrium with the perfect crystal. A strongly bound one soon fills its sites, and then gains less. Another defect may carry more."}, "log10_rates": {"about": "The common logarithm of (kT/h) exp(−E/kT), per second, with that migration barrier as E. The prefactor is assumed, and entropies and correlation are left out, so it may be off by a few powers of ten. It's for a defect that is already there.", "at_100_C": {"easiest direction": {"r²SCAN": -12.2, "PBEsol": -11.7, "RPBE": -9.3, "spread": 2.9}, "perfect crystal": {"r²SCAN": -21.3, "PBEsol": -20.3, "RPBE": -17.1, "spread": 4.2}}, "at_400_C": {"easiest direction": {"r²SCAN": -0.8, "PBEsol": -0.5, "RPBE": 0.9, "spread": 1.7}, "perfect crystal": {"r²SCAN": -5.8, "PBEsol": -5.3, "RPBE": -3.5, "spread": 2.3}}}}, "structures": {"of": "Sn in place of Al, with one Al vacancy, at the boundary, relaxed in r²SCAN", "cell_A": [[8.4672, 0.0, 0.0], [4.2336, 7.3328, 0.0], [0.0, 0.0, 28.9184]], "boundary_at_z_A": 14.46, "symbols": "Ir Ir Ir Ir Ir Ir Ir Ir Al Al Al Al Al Al Al Al Al Al Al Al Ir Ir Ir Ir Ir Ir Ir Ir Ir Ir Ir Ir Ir Ir Ir Ir Ir Ir Ir Ir Ir Ir Ir Ir Ir Ir Ir Ir Ir Ir Ir Ir Ir Ir Ir Ir Ir Ir Ir Ir Ir Ir Ir Ir Ir Ir Ir Ir Ir Ir Ir Ir Ir Ir Ir Ir Al Al Al Al Al Al Al Al Al Al Al Al Al Al Al Al Al Al Al Al Al Al Al Al Al Al Al Al Al Al Al Al Al Al Al Al Al Al Al Al Al Al Al Al Al Al Al Al Al Al Sn", "lowest_form_A": [[3.18, 3.06, 1.29], [3.18, 3.06, 27.63], [5.29, 6.72, 1.29], [5.29, 6.72, 27.63], [7.41, 3.06, 1.29], [7.41, 3.06, 27.63], [9.53, 6.72, 1.29], [9.53, 6.72, 27.63], [3.18, 0.61, 0.0], [1.06, 1.83, 1.96], [1.06, 1.83, 26.96], [5.29, 4.28, 0.0], [3.18, 5.5, 1.96], [3.18, 5.5, 26.96], [7.41, 0.61, 0.0], [5.29, 1.83, 1.96], [5.29, 1.83, 26.96], [9.53, 4.28, 0.0], [7.41, 5.5, 1.96], [7.41, 5.5, 26.96], [3.18, 0.61, 2.97], [1.06, 1.83, 4.65], [3.18, 3.06, 6.36], [3.18, 0.61, 8.07], [1.06, 1.84, 9.78], [3.18, 3.05, 11.44], [3.18, 0.6, 13.06], [3.18, 0.59, 15.71], [3.18, 3.05, 17.46], [1.06, 1.83, 19.12], [3.18, 0.61, 20.84], [3.18, 3.06, 22.54], [1.06, 1.83, 24.26], [3.18, 0.61, 25.95], [5.29, 4.28, 2.96], [3.18, 5.5, 4.64], [5.29, 6.72, 6.36], [5.29, 4.28, 8.06], [3.18, 5.51, 9.74], [5.3, 6.73, 11.48], [5.32, 4.29, 13.14], [5.31, 4.28, 15.76], [5.3, 6.72, 17.43], [3.18, 5.5, 19.12], [5.29, 4.28, 20.84], [5.29, 6.72, 22.54], [3.18, 5.5, 24.26], [5.29, 4.28, 25.95], [7.41, 0.61, 2.96], [5.29, 1.83, 4.65], [7.41, 3.06, 6.37], [7.41, 0.61, 8.06], [5.3, 1.84, 9.78], [7.41, 3.06, 11.5], [7.41, 0.62, 13.17], [7.41, 0.61, 15.73], [7.41, 3.05, 17.43], [5.3, 1.83, 19.12], [7.41, 0.61, 20.84], [7.41, 3.06, 22.54], [5.29, 1.83, 24.26], [7.41, 0.61, 25.95], [9.52, 4.28, 2.96], [7.41, 5.5, 4.65], [9.53, 6.72, 6.36], [9.54, 4.28, 8.06], [7.41, 5.5, 9.78], [9.52, 6.73, 11.48], [9.5, 4.28, 13.14], [9.52, 4.28, 15.76], [9.53, 6.72, 17.43], [7.41, 5.5, 19.12], [9.53, 4.28, 20.84], [9.53, 6.72, 22.54], [7.41, 5.5, 24.26], [9.53, 4.28, 25.95], [3.18, 3.06, 3.78], [3.18, 0.61, 5.52], [1.06, 1.83, 7.23], [3.18, 3.01, 8.97], [1.07, 1.81, 12.37], [1.05, 1.82, 16.44], [3.18, 0.61, 18.23], [3.18, 3.05, 19.96], [1.06, 1.83, 21.69], [3.18, 0.61, 23.43], [3.18, 3.06, 25.14], [5.29, 6.72, 3.79], [5.3, 4.28, 5.49], [3.18, 5.5, 7.21], [5.34, 6.75, 8.98], [5.29, 4.28, 10.64], [3.18, 5.52, 12.36], [5.32, 6.72, 14.39], [3.18, 5.52, 16.44], [5.3, 4.28, 18.25], [5.3, 6.72, 19.95], [3.18, 5.5, 21.69], [5.29, 4.28, 23.43], [5.29, 6.72, 25.13], [7.41, 3.06, 3.79], [7.41, 0.61, 5.49], [5.29, 1.83, 7.23], [7.41, 3.06, 8.98], [7.41, 0.61, 10.65], [5.29, 1.81, 12.37], [7.42, 3.08, 14.41], [5.31, 1.82, 16.44], [7.41, 0.61, 18.24], [7.41, 3.05, 19.95], [5.29, 1.83, 21.69], [7.41, 0.61, 23.43], [7.41, 3.06, 25.13], [9.52, 6.72, 3.79], [9.53, 4.28, 5.49], [7.41, 5.51, 7.24], [9.49, 6.75, 8.98], [9.53, 4.28, 10.64], [7.41, 5.52, 12.4], [9.52, 6.72, 14.39], [7.41, 5.5, 16.4], [9.52, 4.28, 18.25], [9.53, 6.72, 19.95], [7.41, 5.5, 21.69], [9.53, 4.28, 23.43], [9.53, 6.72, 25.13], [3.18, 3.06, 14.41]], "top_of_the_easiest_route_A": [[3.18, 3.06, 1.29], [3.18, 3.06, 27.63], [5.29, 6.72, 1.29], [5.29, 6.72, 27.63], [7.41, 3.06, 1.29], [7.41, 3.06, 27.63], [9.53, 6.72, 1.29], [9.53, 6.72, 27.63], [3.18, 0.61, 0.0], [1.06, 1.83, 1.96], [1.06, 1.83, 26.96], [5.29, 4.28, 0.0], [3.18, 5.5, 1.96], [3.18, 5.5, 26.96], [7.41, 0.61, 0.0], [5.29, 1.83, 1.96], [5.29, 1.83, 26.96], [9.53, 4.28, 0.0], [7.41, 5.5, 1.96], [7.41, 5.5, 26.96], [3.18, 0.61, 2.97], [1.06, 1.83, 4.66], [3.18, 3.05, 6.37], [3.18, 0.61, 8.07], [1.07, 1.83, 9.8], [3.22, 3.06, 11.45], [3.22, 0.59, 13.2], [3.15, 0.63, 15.72], [3.18, 3.06, 17.45], [1.05, 1.84, 19.16], [3.17, 0.62, 20.85], [3.17, 3.06, 22.55], [1.06, 1.84, 24.27], [3.17, 0.61, 25.95], [5.29, 4.28, 2.97], [3.18, 5.5, 4.66], [5.3, 6.72, 6.37], [5.3, 4.28, 8.07], [3.18, 5.5, 9.76], [5.32, 6.69, 11.45], [5.3, 4.28, 13.16], [5.19, 4.34, 15.8], [5.3, 6.73, 17.45], [3.17, 5.51, 19.14], [5.29, 4.28, 20.86], [5.29, 6.72, 22.55], [3.17, 5.5, 24.26], [5.29, 4.28, 25.96], [7.41, 0.61, 2.97], [5.3, 1.83, 4.66], [7.42, 3.05, 6.37], [7.42, 0.61, 8.07], [5.31, 1.83, 9.79], [7.4, 3.06, 11.49], [7.37, 0.48, 13.21], [7.48, 0.76, 15.77], [7.38, 3.08, 17.48], [5.29, 1.84, 19.14], [7.4, 0.62, 20.85], [7.4, 3.06, 22.56], [5.29, 1.84, 24.27], [7.41, 0.61, 25.95], [9.53, 4.28, 2.97], [7.41, 5.5, 4.66], [9.53, 6.72, 6.37], [9.53, 4.28, 8.07], [7.42, 5.49, 9.79], [9.53, 6.72, 11.47], [9.62, 4.38, 13.21], [9.43, 4.15, 15.76], [9.52, 6.73, 17.41], [7.41, 5.51, 19.14], [9.52, 4.28, 20.85], [9.52, 6.72, 22.55], [7.41, 5.5, 24.27], [9.52, 4.28, 25.95], [3.18, 3.05, 3.78], [3.18, 0.61, 5.48], [1.06, 1.83, 7.23], [3.18, 3.05, 8.95], [3.2, 0.6, 10.67], [3.3, 3.04, 14.59], [1.11, 1.81, 16.53], [3.17, 0.62, 18.24], [3.17, 3.06, 19.96], [1.06, 1.84, 21.7], [3.17, 0.61, 23.43], [3.17, 3.06, 25.14], [5.3, 6.72, 3.78], [5.3, 4.28, 5.48], [3.18, 5.5, 7.21], [5.3, 6.72, 8.95], [5.31, 4.27, 10.66], [3.21, 5.49, 12.38], [5.37, 6.63, 14.59], [2.65, 5.81, 15.16], [5.26, 4.3, 18.27], [5.29, 6.73, 19.96], [3.17, 5.51, 21.67], [5.29, 4.28, 23.44], [5.29, 6.72, 25.14], [7.41, 3.05, 3.78], [7.41, 0.61, 5.49], [5.3, 1.83, 7.22], [7.42, 3.05, 8.96], [7.41, 0.6, 10.68], [5.32, 1.8, 12.54], [7.24, 3.16, 14.64], [5.29, 1.83, 16.45], [7.4, 0.59, 18.25], [7.4, 3.06, 19.97], [5.29, 1.84, 21.7], [7.41, 0.61, 23.43], [7.41, 3.06, 25.14], [9.53, 6.72, 3.78], [9.53, 4.28, 5.49], [7.42, 5.5, 7.22], [9.53, 6.72, 8.97], [9.54, 4.29, 10.68], [7.45, 5.5, 12.54], [7.42, 5.51, 16.45], [9.55, 4.3, 18.25], [9.53, 6.72, 19.93], [7.41, 5.51, 21.7], [9.52, 4.28, 23.43], [9.52, 6.72, 25.13], [1.03, 1.85, 12.74]]}, "run_times": ["search for forms and paths on the learned potential PET-MAD (127 atoms): 743 s on 16 vCPUs (AMD EPYC).", "force constants on the learned potential PET-MAD, from which DFT's optimiser starts, 3 runs (127 atoms): 44 to 92 s each on 8 vCPUs (AMD EPYC).", "r²SCAN relaxations of forms, paths and saddles in the DFT code, 3 runs (127 atoms): 19 to 44 s each on one H100.", "search for forms and paths on the learned potential PET-MAD, 7 runs (127 atoms): 3 to 128 s each on 8 vCPUs (AMD EPYC, Intel Xeon).", "r²SCAN single point, with a search for lower electronic states, in the DFT code, 11 runs (127 atoms): 39 to 48 s each on one H100.", "PBEsol stresses of the perfect crystal, for its lattice, in the DFT code (2 atoms): 8 s on 16 vCPUs (AMD EPYC).", "PBEsol single point, with a search for lower electronic states, in the DFT code, 5 runs (127 atoms): 17 to 24 s each on one H100.", "RPBE stresses of the perfect crystal, for its lattice, in the DFT code (2 atoms): 8 s on 16 vCPUs (AMD EPYC).", "RPBE single point, with a search for lower electronic states, in the DFT code, 5 runs (127 atoms): 18 to 22 s each on one H100.", "r²SCAN single point, with a search for lower electronic states, in the DFT code (128 atoms): 44 s on one H200.", "PBEsol single point, with a search for lower electronic states, in the DFT code (128 atoms): 16 s on one H200.", "RPBE single point, with a search for lower electronic states, in the DFT code (128 atoms): 17 s on one H200.", "r²SCAN relaxations of forms, paths and saddles in the DFT code, 4 runs (127 atoms): 303 to 575 s each on 8 vCPUs (AMD EPYC 9755).", "r²SCAN single point, with a search for lower electronic states, in the DFT code (128 atoms): 322 s on 16 vCPUs (AMD EPYC).", "PBEsol single point, with a search for lower electronic states, in the DFT code (128 atoms): 93 s on 16 vCPUs (AMD EPYC).", "RPBE single point, with a search for lower electronic states, in the DFT code (128 atoms): 83 s on 16 vCPUs (AMD EPYC)."]}